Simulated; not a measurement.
{"series": "Interstitial B at the dislocations of Co", "what_changes": "the dislocation", "about": "These values are gathered from the members' own records, and the series may have further members that aren't given here. A pair of members is compared in the methods that have both. The methods disagree on it if two put it in opposite orders, each by more than any stated margin, and it's otherwise too close to tell if one is within that margin. Signs are counted likewise. A percentage is null where the mean size is within the margin. Agreement between methods doesn't show that they're right.", "quantities": [{"quantity": "the binding energy at the best place found, in eV (positive for attraction)", "methods_and_checks": ["Plane-wave PAW DFT, on periodic arrays of dislocations 1 to 4 nm apart. PBEsol relaxed the structures, or RPBE those of Fe, Co and Ni, and the other methods are single points. This kind of calculation narrowly missed its check against measurements. r²SCAN gave 9 of 13 bindings within a factor of 1.5 (median error 18%), while H in Al, N in Fe, O in Ta and Ag in Al were 36 to 70% too weak. Differences between like cases had 13 of 16 signs right, but a median error of 53%, where 50% was allowed. That covers only the hosts Al, Fe, Ni, Cu, Ag, Ta and W."], "members": [{"member": "basal ⟨a⟩ edge dislocation", "note": "Its record lists doubts.", "r²SCAN": 0.5}, {"member": "prismatic ⟨a⟩ edge dislocation", "note": "Its record lists doubts."}]}]}